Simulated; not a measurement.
{"formula": "Ba3NbF10", "space_group": "Cmcm", "property": "effective masses", "method": {"name": "r²SCAN without spin–orbit coupling or phonons, as the bare bands' conductivity masses, averaged over each edge's carriers at 300 K", "program": "The DFT code and BoltzTraP2 26.3.1", "known_error": "We have no test on magnets or on bands as narrow as its electrons' and holes', whose masses depend strongly on the functional, and whose real carriers often hop as small polarons."}, "notes": ["A carrier's mass is the harmonic mean over directions.", "The distance to the next band is the least at one k-point, among the states within 0.1 eV of the edge.", "A density-of-states mass is that of one band with both spins which would hold as many carriers.", "The moments are held in their order, which a real crystal may have lost at 300 K. Another order, even of nearly the same energy, can halve or double a heavy mass.", "Values are capped at 50 mₑ. A heavier mass is only rough, and the interpolation's noise can make it far too light.", "Coordinates of k are in the reciprocal axes of the conventional cell.", "The remaining notes are on the crystal's structure and ground state.", "r²SCAN can choose the wrong magnetic order, or give one to a crystal that really has none."], "caution": "Some of these results are doubtful; see the notes after them.", "values": {"electron_mass_mₑ": 10, "electron_masses_by_direction_mₑ": {"along b": 7.1, "along a": 9.7, "along c": 23}, "electron_density_of_states_mass_mₑ": 5.2, "effective_density_of_conduction_states_at_300_K_per_cm3": 3e+20, "conduction_bottom_at": "zone-boundary point k = (0, 1, 0)", "distance_to_the_next_conduction_band_of_its_spin_eV": 0.0, "distance_to_the_conduction_bottom_of_the_other_spin_eV": 0.3, "hole_mass_mₑ": "over 50", "hole_masses_by_direction_mₑ": {"along c": 27, "along b": "over 50", "along a": "over 50"}, "hole_density_of_states_mass_mₑ": 20, "effective_density_of_valence_states_at_300_K_per_cm3": 2.2e+21, "valence_top_at": "zone-boundary point k = (0, 0, 0.5)", "distance_to_the_next_valence_band_of_its_spin_eV": 0.0, "distance_to_the_valence_top_of_the_other_spin_eV": "over 3"}, "structure": {"cell": {"a": 10.992, "b": 13.168, "c": 6.066}, "sites": [["Ba", "4c", 0, 0.1127, 0.25], ["Ba", "8g", 0.2135, 0.3877, 0.25], ["Nb", "4c", 0, 0.6804, 0.25], ["F", "8e", 0.1387, 0, 0], ["F", "8f", 0, 0.3953, 0.0387], ["F", "8g", 0.1618, 0.5979, 0.25], ["F", "16h", 0.1172, 0.234, 0.5397]], "relaxed_in": "r²SCAN", "starting_structure": "a guess, made by putting other elements into another crystal's structure, and relaxing or resizing it with learned potentials"}, "ground_state": {"method": "r²SCAN", "program": "dft", "energy_above_hull_meV_per_atom": 0, "magnetic_order": "ferromagnetic", "kind_of_order_is_decided_in_this_method": false}, "notes_on_the_results": {"notes": ["Holes, whose edge lies at the zone-boundary point k = (0, 0, 0.5): 27.4 mₑ along c, 170 along b and 270 along a, with a harmonic mean of 65. Their density-of-states mass, that of one band with both spins which would hold as many carriers as all their valleys do, is 20.0 mₑ. Two bands of one spin meet at the edge. The other spin's edge lies about 4.52 eV lower.", "The gap of these bands, 1.98 eV, is well under HSE06's, 3.52, so their edges may be other states than the real ones, or have other shapes.", "The remaining notes are on the crystal's structure and ground state.", "The magnetic order is undecided, since the lowest states are too close to rank with confidence.", "The gap depends on the order: in r²SCAN and on the same k-points, another state, with opposed spins and no net moment, has a gap that is 0.06 eV wider.", "Without a U, the gap in r²SCAN of a compound with moments on an open d shell can be several times too narrow."]}, "run_times": {"this_property": ["r²SCAN single point with band energies, 4 runs (28 atoms, 90 k-points, spin-polarised): from 29 s (bands at 27 k-points) to 2.0 min (bands at 320 k-points) on 16 vCPUs (AMD EPYC), summing to 5.3 min.", "BoltzTraP2, band interpolation and Boltzmann transport (28 atoms, 6 bands, 127 irreducible k-points): 6 s on 4 vCPUs (AMD EPYC).", "Together these used 85 vCPU-minutes."]}}